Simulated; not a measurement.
{"material": "I4₁/amd TiO₂(112) on I-42d ZnGeAs₂(100)", "family": "junctions of semiconductors and insulators", "design": {"substrate": "ZnGeAs2", "film": "TiO2 I4_1/amd", "fit": 1}, "method": "One abrupt interface between two stoichiometric slabs in vacuum, at 0 K, with the film strained to the substrate. Indices are on the axes of each space group's standard setting. Each crystal was relaxed beforehand in r²SCAN+rVV10 in VASP. The learned potential PET-MAD ranked its faces and endings, and with D3 chose the arrangement, and but for magnetic metals and some other magnets set the film's thinning and inner displacements and each slab's far face, which DFT holds as they are. r²SCAN+rVV10 in our DFT code (PAW, 480 eV, dipole correction) relaxed up to 6 Å on each side of the interface, and the same atoms of each slab alone, for up to three pairs of endings. The values are those of the pair with the highest work of separation less the cost of its two cuts, which is the potential's less what the bare slabs gain in DFT. Band edges are those of the unstrained bulk crystals in HSE06, plus any spin–orbit shift from r²SCAN in VASP, lined up by the atoms' potentials in each slab's middle, and followed to the interface along any field there.", "check_against_measurements": {"summary": "The valence offsets were compared with published measurements on 103 pairs, whatever face was measured, and the conduction offsets on 40, many of them derived from measured gaps. They were 0.91 and 0.93 eV off (root mean square). Half of the valence offsets were within 0.38 eV, but 19 missed by over 1 eV, and the worst by 3.9 eV. Sorted afterwards, those with a face that is said to be made neutral by a partly filled plane, or with a warning of a field, did no better than predicting no change, and those with a gap of over 6 eV were about 1.2 eV off. The work and the dipole are unchecked. About a fifth of the library was added after this comparison: most of its magnets, ordered alloys and semimetals, every crystal of over 24 atoms, and those with Pr, Nd or a noble gas.", "properties": {"valence offset": {"bar": "missed, with a mean error in a change of 0.92 eV, against a bar of 0.35 and 1.76 for predicting no change", "least_change_taken_as_resolved": "0.95 eV"}, "conduction offset": {"bar": "missed, with a mean error in a change of 0.70 eV, against a bar of 0.35 and 1.42 for predicting no change", "least_change_taken_as_resolved": "0.95 eV"}}}, "warnings": ["Nothing tests how far the two crystals would react in time, or whether this interface could be grown. Other faces, endings or oxygen contents can give very different values."], "caution": "Some of these results are doubtful; see the notes after them.", "substrate": {"formula": "ZnGeAs2", "space_group": "I-42d", "lattice_lengths_A": [5.655, 5.655, 11.166], "face": "(100)", "cells_in_the_ending": 1, "outer_planes_before_relaxing": "ZnGe, As₄ at 1.4 Å, Zn₂Ge₂ at 2.8 Å (the cut goes through a plane of Zn₂Ge₂, and leaves it partly filled, with ZnGe)", "on_the_relaxed_bare_face": "each element's outermost atom lies at a depth of 0.0 Å for Ge, 1.3 Å for Zn and 1.5 Å for As", "hse06_gap_eV": 1.02, "r2scan_rvv10_gap_without_spin_orbit_coupling_eV": 0.65, "spin_orbit_coupling_included": true, "bare_ionisation_energy_eV": 4.57, "bare_electron_affinity_eV": 3.55}, "film": {"formula": "TiO2", "space_group": "I4_1/amd", "lattice_lengths_A": [3.785, 3.785, 9.516], "face": "(112)", "cells_in_the_ending": 1, "outer_planes_before_relaxing": "O₂, Ti₂ at 1.0 Å, O₂ at 1.9 Å, O₂ at 2.3 Å", "on_the_relaxed_bare_face": "each element's outermost atom lies at a depth of 0.0 Å for O and 1.0 Å for Ti", "note": "The lattice lengths are the unstrained crystal's, and the bare levels the strained film's.", "hse06_gap_eV": 3.59, "r2scan_rvv10_gap_without_spin_orbit_coupling_eV": 2.48, "spin_orbit_coupling_included": false, "bare_ionisation_energy_eV": 8.77, "bare_electron_affinity_eV": 5.18}, "fit": "2 cells of TiO₂(112) on 1 of ZnGeAs₂(100), with [11-1] along [010], in 63.1 Å² and 160 atoms; the film is strained by +4.3% and +3.6% in the plane and −4.4% along its normal", "values": {"valence_offset_eV": -3.32, "conduction_offset_eV": -0.75, "work_of_separation_J_per_m2": 0.61, "shortest_distance_across_A": 1.81, "interface_dipole_eV": 0.88, "alignment": "staggered (type II), with the lower conduction edge in TiO₂ and the higher valence edge in ZnGeAs₂"}, "standard_errors": {"work_of_separation_J_per_m2": 0.05, "valence_offset_eV": 0.22, "conduction_offset_eV": 0.22, "interface_dipole_eV": 0.24, "shortest_distance_across_A": 0.1}, "definitions": {"valence_offset_eV": "The film's valence edge less the substrate's.", "conduction_offset_eV": "The film's conduction edge less the substrate's.", "work_of_separation_J_per_m2": "The energy to part the interface into two relaxed slabs, with the film still strained.", "shortest_distance_across_A": "The shortest distance between an atom of the substrate and one of the film.", "interface_dipole_eV": "How far joining raises the film's levels against the substrate's, from where a common vacuum level puts them.", "standard_errors": "Rough allowances for tied endings, a field in a slab, charge in r²SCAN's bands or a semimetal's gap on the k-mesh. They aren't statistical, and leave out the method's own error."}, "search": ["the learned potential PET-MAD, with D3's dispersion, relaxed 32 placings of 2 pairs of endings, and has a work of separation of 0.64 J/m² for this one", "ZnGeAs₂ ends, before relaxing and in one cell of its face, in ZnGe, As₄ at 1.4 Å, Zn₂Ge₂ at 2.8 Å (the cut goes through a plane of Zn₂Ge₂, and leaves it partly filled, with ZnGe)", "TiO₂ ends, before relaxing and in one cell of its face, in O₂, Ti₂ at 1.0 Å, O₂ at 1.9 Å, O₂ at 2.3 Å"], "other_endings": ["in the same DFT with ZnGeAs₂ ending in As₂, Zn₂Ge₂ at 1.4 Å, As₄ at 2.8 Å (the cut goes through a plane of As₄, and leaves it partly filled, with As₂), which ranks 0.01 J/m² behind: valence offset −3.14 eV, conduction offset −0.57 eV, dipole +0.61 eV and work of separation 0.51 J/m², with a bare ionisation energy of 5.01 eV for ZnGeAs₂ and O–Zn nearest across (its joined cell's furthest atom, of Zn, moved 1.01 Å; less sure, for charge in r²SCAN's own bands)", "another pair of endings ties with the first, in this ranking or in the potential's alone, so its values could have come first"], "bonding": "shortest distance across 1.81 Å (O–Ge, the film's atom first); contacts within 1.17 times their covalent radii and 0.7 Å of both atoms' shortest: O–Ge 1.6 per nm² at 1.81 Å, O–Zn 1.6 per nm² at 1.96 Å, Ti–As 6.3 per nm² at 2.66–3.03 Å", "structure": {"cell_A": [[5.655, 0.0, 0.0], [0.0, 11.166, 0.0], [0.0, 0.0, 53.76]], "symbols": "Zn Ge As As As As Zn Zn Ge Ge As As As As Zn Zn Ge Ge As As As As Zn Zn Ge Ge As As As As Zn Zn Ge Ge As As As As Zn Zn Ge Ge As As As As Zn Zn Ge Ge As As As As Zn Zn Ge Ge As As As As Zn Ge O O Ti Ti O O O O Ti Ti O O O O Ti Ti O O O O Ti Ti O O O O Ti Ti O O O O Ti Ti O O O O Ti Ti O O O O Ti Ti O O O O Ti Ti O O O O Ti Ti O O O O Ti Ti O O O O Ti Ti O O O O Ti Ti O O O O Ti Ti O O O O Ti Ti O O O O Ti Ti O O", "substrate_atoms": 64, "positions_from_the_learned_potential_A": [[0.01, 0.01, 8.09], [5.21, 6.12, 6.58], [4.84, 4.76, 8.5], [1.71, 1.56, 8.23], [0.98, 6.55, 8.55], [4.01, 9.55, 8.39], [2.91, 5.55, 9.85], [0.16, 2.69, 9.77], [2.76, 0.02, 9.81], [5.58, 8.37, 9.89], [1.4, 9.75, 11.27], [4.2, 6.99, 11.33], [4.24, 1.41, 11.22], [1.44, 4.17, 11.26], [0.0, 0.0, 12.68], [2.83, 8.37, 12.68], [0.0, 5.58, 12.68], [2.83, 2.79, 12.68], [4.24, 4.19, 14.09], [1.42, 1.4, 14.09], [1.41, 6.98, 14.09], [4.24, 9.77, 14.09], [2.83, 5.58, 15.5], [5.66, 2.79, 15.5], [2.83, 0.0, 15.5], [0.0, 8.37, 15.5], [1.41, 9.77, 16.91], [4.24, 6.98, 16.92], [4.24, 1.4, 16.92], [1.41, 4.19, 16.92], [0.0, 0.0, 18.33], [2.83, 8.37, 18.33], [5.66, 5.58, 18.33], [2.83, 2.79, 18.33], [4.24, 4.19, 19.74], [1.42, 1.4, 19.75], [1.41, 6.98, 19.75], [4.24, 9.77, 19.75], [2.83, 5.58, 21.16], [0.0, 2.79, 21.16], [2.83, 0.0, 21.16], [0.0, 8.37, 21.16], [1.41, 9.77, 22.57], [4.24, 6.98, 22.57], [4.24, 1.4, 22.57], [1.41, 4.19, 22.58], [0.02, 0.03, 23.98], [2.79, 8.34, 23.98], [0.01, 5.6, 24.0], [2.83, 2.79, 23.99], [4.22, 4.21, 25.38], [1.46, 1.37, 25.42], [1.42, 6.97, 25.44], [4.24, 9.77, 25.3], [2.82, 5.51, 26.91], [0.02, 2.85, 26.75], [2.87, 11.05, 26.82], [5.56, 8.39, 26.77], [1.21, 9.89, 28.19], [4.41, 6.88, 28.21], [4.3, 1.43, 28.18], [1.15, 4.34, 28.35], [2.38, 7.93, 28.94], [2.25, 2.41, 28.91], [4.59, 2.37, 47.17], [1.76, 3.57, 47.18], [0.48, 2.57, 46.22], [3.3, 3.38, 46.22], [5.25, 3.81, 45.3], [2.42, 2.14, 45.3], [3.1, 10.59, 45.01], [0.28, 0.94, 45.01], [4.82, 10.79, 44.05], [1.99, 0.73, 44.05], [3.79, 0.94, 43.15], [0.96, 10.59, 43.15], [1.68, 2.19, 42.72], [4.51, 3.74, 42.73], [3.44, 2.31, 41.84], [0.62, 3.63, 41.83], [2.4, 3.73, 40.94], [5.22, 2.23, 40.93], [0.31, 10.58, 40.5], [3.14, 0.92, 40.52], [2.09, 10.69, 39.61], [4.91, 0.84, 39.6], [1.04, 0.94, 38.71], [3.86, 10.6, 38.7], [4.6, 2.21, 38.27], [1.78, 3.72, 38.28], [0.73, 2.31, 37.37], [3.55, 3.63, 37.37], [5.33, 3.73, 36.48], [2.5, 2.23, 36.46], [3.24, 10.58, 36.04], [0.42, 0.92, 36.05], [5.02, 10.69, 35.14], [2.19, 0.84, 35.14], [3.98, 0.98, 34.26], [1.13, 10.58, 34.21], [1.85, 2.18, 33.79], [4.67, 3.74, 33.8], [3.69, 2.39, 32.96], [0.83, 3.56, 32.89], [2.55, 3.64, 31.95], [5.37, 2.26, 31.91], [0.52, 10.6, 31.54], [3.41, 0.92, 31.66], [2.44, 10.79, 30.83], [5.14, 0.66, 30.7], [1.39, 1.18, 29.9], [3.96, 10.44, 29.97], [4.59, 7.95, 47.17], [1.76, 9.16, 47.18], [0.48, 8.15, 46.22], [3.3, 8.96, 46.22], [5.25, 9.39, 45.3], [2.42, 7.72, 45.3], [3.1, 5.01, 45.01], [0.28, 6.52, 45.01], [4.82, 5.21, 44.05], [1.99, 6.32, 44.05], [3.79, 6.52, 43.15], [0.96, 5.01, 43.15], [1.68, 7.77, 42.72], [4.51, 9.33, 42.73], [3.44, 7.89, 41.84], [0.62, 9.21, 41.83], [2.4, 9.31, 40.94], [5.22, 7.81, 40.93], [0.31, 5.0, 40.5], [3.14, 6.51, 40.52], [2.09, 5.1, 39.61], [4.91, 6.42, 39.6], [1.04, 6.52, 38.71], [3.86, 5.02, 38.7], [4.6, 7.79, 38.27], [1.78, 9.3, 38.28], [0.73, 7.89, 37.37], [3.55, 9.21, 37.37], [5.33, 9.31, 36.48], [2.5, 7.81, 36.46], [3.24, 5.0, 36.04], [0.42, 6.51, 36.05], [5.02, 5.1, 35.14], [2.19, 6.42, 35.14], [3.98, 6.58, 34.29], [1.13, 4.98, 34.23], [1.84, 7.78, 33.79], [4.69, 9.34, 33.8], [3.69, 7.95, 32.97], [0.82, 9.13, 32.91], [2.55, 9.25, 31.97], [5.37, 7.89, 31.93], [0.49, 4.97, 31.62], [3.44, 6.51, 31.73], [2.41, 5.28, 30.82], [5.19, 6.26, 30.71], [1.35, 6.72, 30.08], [3.96, 4.95, 29.97]], "relaxed_positions_A": [[0.01, 0.01, 8.09], [5.21, 6.12, 6.58], [4.84, 4.76, 8.5], [1.71, 1.56, 8.23], [0.98, 6.55, 8.55], [4.01, 9.55, 8.39], [2.91, 5.55, 9.85], [0.16, 2.69, 9.77], [2.76, 0.02, 9.81], [5.58, 8.37, 9.89], [1.4, 9.75, 11.27], [4.2, 6.99, 11.33], [4.24, 1.41, 11.22], [1.44, 4.17, 11.26], [0.0, 0.0, 12.68], [2.83, 8.37, 12.68], [0.0, 5.58, 12.68], [2.83, 2.79, 12.68], [4.24, 4.19, 14.09], [1.42, 1.4, 14.09], [1.41, 6.98, 14.09], [4.24, 9.77, 14.09], [2.83, 5.58, 15.5], [5.66, 2.79, 15.5], [2.83, 0.0, 15.5], [0.0, 8.37, 15.5], [1.41, 9.77, 16.91], [4.24, 6.98, 16.92], [4.24, 1.4, 16.92], [1.41, 4.19, 16.92], [0.0, 0.0, 18.33], [2.83, 8.37, 18.33], [5.66, 5.58, 18.33], [2.83, 2.79, 18.33], [4.24, 4.19, 19.74], [1.42, 1.4, 19.75], [1.41, 6.98, 19.75], [4.24, 9.77, 19.75], [2.83, 5.58, 21.16], [0.0, 2.79, 21.16], [2.83, 0.0, 21.16], [0.0, 8.37, 21.16], [1.41, 9.77, 22.57], [4.24, 6.98, 22.57], [4.24, 1.4, 22.57], [1.41, 4.19, 22.58], [0.03, 0.03, 23.98], [2.79, 8.34, 23.98], [0.02, 5.6, 24.0], [2.83, 2.79, 23.99], [4.22, 4.22, 25.39], [1.47, 1.36, 25.43], [1.42, 6.96, 25.44], [4.24, 9.76, 25.31], [2.81, 5.5, 26.93], [0.01, 2.83, 26.73], [2.88, 11.05, 26.83], [5.58, 8.39, 26.77], [1.21, 9.9, 28.2], [4.39, 6.92, 28.22], [4.29, 1.44, 28.2], [1.13, 4.35, 28.34], [2.38, 7.95, 28.97], [2.23, 2.41, 28.92], [4.56, 2.38, 47.17], [1.73, 3.58, 47.17], [0.44, 2.57, 46.22], [3.27, 3.38, 46.21], [5.22, 3.81, 45.3], [2.39, 2.15, 45.29], [3.07, 10.6, 45.01], [0.24, 0.94, 45.01], [4.78, 10.8, 44.05], [1.96, 0.74, 44.04], [3.75, 0.94, 43.15], [0.93, 10.6, 43.14], [1.65, 2.2, 42.71], [4.48, 3.75, 42.72], [3.41, 2.32, 41.83], [0.58, 3.63, 41.83], [2.36, 3.74, 40.94], [5.18, 2.23, 40.92], [0.27, 10.59, 40.5], [3.11, 0.93, 40.51], [2.05, 10.69, 39.6], [4.88, 0.84, 39.6], [1.0, 0.94, 38.71], [3.82, 10.61, 38.69], [4.57, 2.21, 38.26], [1.75, 3.72, 38.28], [0.69, 2.32, 37.37], [3.52, 3.63, 37.37], [5.3, 3.74, 36.47], [2.46, 2.23, 36.46], [3.21, 10.59, 36.03], [0.39, 0.93, 36.05], [4.99, 10.69, 35.14], [2.16, 0.84, 35.14], [3.95, 0.96, 34.26], [1.11, 10.6, 34.22], [1.85, 2.2, 33.79], [4.66, 3.73, 33.81], [3.67, 2.39, 32.95], [0.82, 3.57, 32.87], [2.55, 3.65, 31.96], [5.37, 2.26, 31.92], [0.52, 10.58, 31.54], [3.4, 0.94, 31.64], [2.43, 10.8, 30.82], [5.13, 0.66, 30.69], [1.37, 1.17, 29.92], [3.96, 10.44, 29.99], [4.56, 7.96, 47.17], [1.73, 9.16, 47.17], [0.44, 8.16, 46.22], [3.27, 8.96, 46.21], [5.22, 9.4, 45.3], [2.39, 7.73, 45.29], [3.07, 5.01, 45.01], [0.24, 6.52, 45.01], [4.78, 5.21, 44.05], [1.96, 6.32, 44.04], [3.75, 6.52, 43.15], [0.93, 5.02, 43.14], [1.65, 7.78, 42.71], [4.48, 9.33, 42.72], [3.41, 7.9, 41.83], [0.58, 9.22, 41.83], [2.36, 9.32, 40.94], [5.18, 7.81, 40.92], [0.27, 5.01, 40.5], [3.11, 6.51, 40.51], [2.05, 5.11, 39.6], [4.88, 6.42, 39.6], [1.0, 6.53, 38.71], [3.82, 5.02, 38.69], [4.57, 7.8, 38.26], [1.75, 9.3, 38.28], [0.69, 7.9, 37.37], [3.52, 9.22, 37.37], [5.3, 9.32, 36.47], [2.46, 7.81, 36.46], [3.21, 5.01, 36.03], [0.39, 6.51, 36.05], [4.99, 5.11, 35.14], [2.16, 6.42, 35.14], [3.95, 6.56, 34.28], [1.11, 5.0, 34.24], [1.83, 7.79, 33.8], [4.68, 9.33, 33.81], [3.68, 7.95, 32.95], [0.81, 9.15, 32.89], [2.55, 9.25, 31.97], [5.38, 7.89, 31.94], [0.49, 4.96, 31.61], [3.42, 6.54, 31.7], [2.39, 5.28, 30.81], [5.18, 6.26, 30.68], [1.33, 6.73, 30.07], [3.96, 4.94, 30.0]], "largest_force_eV_per_A": 0.013}, "notes_on_the_results": {"known_limit": "Our DFT code often warns that a k-mesh, which is shifted off Γ, lacks the crystal's symmetry. For 107 bulk crystals with that warning, the HSE06 gaps were within 0.1 eV of VASP's. Its effect on the slabs is untested. ", "warnings": ["ZnGeAs₂'s bare levels, and so the dipole, are those of its partly filled plane, and may be far from a real surface's. So may the line-up, where the crystals hardly bond.", "In r²SCAN's narrower gaps the two crystals' bands overlap, so charge that passes between them may make the offsets too small."]}, "run_times": ["structure search with the learned potential PET-MAD and D3 (160 atoms): 605 s on 16 vCPUs (AMD EPYC).", "r²SCAN+rVV10 potentials and edges of a bulk crystal in our DFT code, 2 runs (6 to 8 atoms): 7 s each on 16 vCPUs (Intel Xeon).", "HSE06 band edges of a bulk crystal in our DFT code, 2 runs (6 to 8 atoms): 8 to 28 s each on 16 vCPUs (AMD EPYC, Intel Xeon).", "r²SCAN+rVV10 relaxation of a slab in our DFT code, 5 runs (64 to 160 atoms): 74 to 645 s each on 16 vCPUs (AMD EPYC).", "r²SCAN+rVV10 single point of a slab in our DFT code, 5 runs (64 to 160 atoms): 34 to 201 s each on 16 vCPUs (AMD EPYC)."]}